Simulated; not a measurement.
{"material": "I4₁/a BaAu₂O₄(110) on P-31m SrSb₂O₆(11-20)", "family": "junctions of semiconductors and insulators", "design": {"substrate": "SrSb2O6", "film": "BaAu2O4", "fit": 1}, "method": "One abrupt interface between two stoichiometric slabs in vacuum, at 0 K, with the film strained to the substrate. Indices are on the axes of each space group's standard setting. Each crystal was relaxed beforehand in r²SCAN+rVV10 in VASP. The learned potential PET-MAD ranked its faces and endings, and with D3 chose the arrangement, and but for magnetic metals and some other magnets set the film's thinning and inner displacements and each slab's far face, which DFT holds as they are. r²SCAN+rVV10 in our DFT code (PAW, 480 eV, dipole correction) relaxed up to 6 Å on each side of the interface, and the same atoms of each slab alone, for up to three pairs of endings. The values are those of the pair with the highest work of separation less the cost of its two cuts, which is the potential's less what the bare slabs gain in DFT. Band edges are those of the unstrained bulk crystals in HSE06, plus any spin–orbit shift from r²SCAN in VASP, lined up by the atoms' potentials in each slab's middle, and followed to the interface along any field there.", "check_against_measurements": {"summary": "The valence offsets were compared with published measurements on 103 pairs, whatever face was measured, and the conduction offsets on 40, many of them derived from measured gaps. They were 0.91 and 0.93 eV off (root mean square). Half of the valence offsets were within 0.38 eV, but 19 missed by over 1 eV, and the worst by 3.9 eV. Sorted afterwards, those with a face that is said to be made neutral by a partly filled plane, or with a warning of a field, did no better than predicting no change, and those with a gap of over 6 eV were about 1.2 eV off. The work and the dipole are unchecked. About a fifth of the library was added after this comparison: most of its magnets, ordered alloys and semimetals, every crystal of over 24 atoms, and those with Pr, Nd or a noble gas.", "properties": {"valence offset": {"bar": "missed, with a mean error in a change of 0.92 eV, against a bar of 0.35 and 1.76 for predicting no change", "least_change_taken_as_resolved": "0.95 eV"}, "conduction offset": {"bar": "missed, with a mean error in a change of 0.70 eV, against a bar of 0.35 and 1.42 for predicting no change", "least_change_taken_as_resolved": "0.95 eV"}}}, "known_limit": "Our DFT code often warns that a k-mesh, which is shifted off Γ, lacks the crystal's symmetry. For 107 bulk crystals with that warning, the HSE06 gaps were within 0.1 eV of VASP's. Its effect on the slabs is untested.", "warnings": ["Nothing tests how far the two crystals would react in time, or whether this interface could be grown. Other faces, endings or oxygen contents can give very different values."], "caution": "Some of these results are doubtful; see the notes after them.", "substrate": {"formula": "SrSb2O6", "space_group": "P-31m", "lattice_lengths_A": [5.286, 5.286, 5.347], "face": "(11-20)", "cells_in_the_ending": 1, "outer_planes_before_relaxing": "O₂, O at 0.3 Å, SrSb₂ at 1.0 Å, O at 1.6 Å", "on_the_relaxed_bare_face": "each element's outermost atom lies at a depth of 0.0 Å for O, 1.0 Å for Sr and 1.1 Å for Sb", "hse06_gap_eV": 4.86, "r2scan_rvv10_gap_without_spin_orbit_coupling_eV": 3.7, "spin_orbit_coupling_included": true, "bare_ionisation_energy_eV": 8.85, "bare_electron_affinity_eV": 3.99}, "film": {"formula": "BaAu2O4", "space_group": "I4_1/a", "lattice_lengths_A": [6.426, 6.426, 10.284], "face": "(110)", "cells_in_the_ending": 1, "outer_planes_before_relaxing": "Au, O₂ at 0.7 Å, Ba at 1.1 Å, O₂ at 1.6 Å (the cut goes through a plane of Au₂, and leaves it partly filled, with Au)", "on_the_relaxed_bare_face": "each element's outermost atom lies at a depth of 0.0 Å for O, 0.3 Å for Au and 1.1 Å for Ba", "note": "The lattice lengths are the unstrained crystal's, and the bare levels the strained film's.", "hse06_gap_eV": 3.01, "r2scan_rvv10_gap_without_spin_orbit_coupling_eV": 1.83, "spin_orbit_coupling_included": true, "bare_ionisation_energy_eV": 6.78, "bare_electron_affinity_eV": 3.77}, "fit": "2 cells of BaAu₂O₄(110) on 2 of SrSb₂O₆(11-20), with [1-10] along [1-100], in 97.9 Å² and 238 atoms; the film is strained by +4.0% and +0.8% in the plane and −2.8% along its normal", "values": {"valence_offset_eV": 2.02, "conduction_offset_eV": 0.17, "work_of_separation_J_per_m2": 1.0, "shortest_distance_across_A": 1.96, "interface_dipole_eV": -0.05, "alignment": "staggered (type II), with the lower conduction edge in SrSb₂O₆ and the higher valence edge in BaAu₂O₄"}, "standard_errors": {}, "definitions": {"valence_offset_eV": "The film's valence edge less the substrate's.", "conduction_offset_eV": "The film's conduction edge less the substrate's.", "work_of_separation_J_per_m2": "The energy to part the interface into two relaxed slabs, with the film still strained.", "shortest_distance_across_A": "The shortest distance between an atom of the substrate and one of the film.", "interface_dipole_eV": "How far joining raises the film's levels against the substrate's, from where a common vacuum level puts them."}, "search": ["the learned potential PET-MAD, with D3's dispersion, relaxed 32 placings, and has a work of separation of 1.16 J/m² for this one", "SrSb₂O₆ ends, before relaxing and in one cell of its face, in O₂, O at 0.3 Å, SrSb₂ at 1.0 Å, O at 1.6 Å", "BaAu₂O₄ ends, before relaxing and in one cell of its face, in Au, O₂ at 0.7 Å, Ba at 1.1 Å, O₂ at 1.6 Å (the cut goes through a plane of Au₂, and leaves it partly filled, with Au)"], "other_endings": [], "bonding": "shortest distance across 1.96 Å (O–Sb, the film's atom first); contacts within 1.17 times their covalent radii and 0.7 Å of both atoms' shortest: O–Sb 2.0 per nm² at 1.96–1.99 Å, Au–O 2.0 per nm² at 2.01–2.08 Å, O–Sr 1.0 per nm² at 2.58 Å, Ba–O 4.1 per nm² at 2.76–3.12 Å, Au–Sr 1.0 per nm² at 3.06 Å", "structure": {"cell_A": [[0.0, 9.156, 0.0], [-10.695, 0.0, 0.0], [0.0, 0.0, 50.4]], "symbols": "O O O Sr Sb Sb O O O O O O Sr Sb Sb O O O O O O Sr Sb Sb O O O O O O Sr Sb Sb O O O O O O Sr Sb Sb O O O O O O Sr Sb Sb O O O O O O Sr Sb Sb O O O O O O Sr Sb Sb O O O O O O Sr Sb Sb O O O O O O Sr Sb Sb O O O O O O Sr Sb Sb O O O O O O Sr Sb Sb O O O O O O Sr Sb Sb O O O O O O Sr Sb Sb O O O Au O O Ba O O Au Au O O Ba O O Au Au O O Ba O O Au Au O O Ba O O Au Au O O Ba O O Au Au O O Ba O O Au Au O O Ba O O Au Au O O Ba O O Au Au O O Ba O O Au Au O O Ba O O Au Au O O Ba O O Au Au O O Ba O O Au Au O O Ba O O Au Au O O Ba O O Au Au O O Ba O O Au Au O O Ba O O Au", "substrate_atoms": 126, "positions_from_the_learned_potential_A": [[-3.76, 1.7, 7.17], [-3.76, 7.45, 7.17], [-4.2, 4.58, 7.75], [-5.23, 9.15, 8.18], [-3.04, 6.11, 8.23], [-3.04, 3.04, 8.23], [-1.77, 4.58, 8.5], [-1.65, 7.31, 9.16], [-1.65, 1.84, 9.16], [-3.89, 6.31, 9.99], [-3.89, 2.85, 9.99], [-3.78, 9.15, 10.2], [-5.48, 4.58, 10.76], [-2.67, 1.53, 10.86], [-2.67, 7.62, 10.86], [-1.53, 9.15, 11.46], [-1.56, 2.85, 11.86], [-1.56, 6.3, 11.86], [-3.78, 1.73, 12.51], [-3.78, 7.43, 12.51], [-3.78, 4.58, 12.86], [-5.35, 9.16, 13.51], [-2.67, 6.1, 13.51], [-2.67, 3.05, 13.51], [-1.57, 4.58, 14.16], [-1.57, 7.43, 14.5], [-1.57, 1.73, 14.5], [-3.78, 6.3, 15.15], [-3.78, 2.85, 15.15], [-3.78, 9.16, 15.5], [-5.35, 4.58, 16.15], [-2.67, 1.53, 16.15], [-2.67, 7.63, 16.15], [-1.57, 9.16, 16.8], [-1.57, 2.85, 17.15], [-1.57, 6.3, 17.15], [-3.78, 1.73, 17.8], [-3.78, 7.43, 17.8], [-3.78, 4.58, 18.14], [-5.35, 9.16, 18.79], [-2.67, 6.1, 18.79], [-2.67, 3.05, 18.79], [-1.57, 4.58, 19.44], [-1.63, 7.54, 19.7], [-1.62, 1.68, 19.77], [-3.81, 6.38, 20.39], [-3.76, 2.9, 20.5], [-3.87, 0.11, 20.98], [-5.3, 4.66, 21.4], [-2.62, 1.61, 21.5], [-2.68, 7.7, 21.36], [-1.54, 0.02, 22.06], [-1.46, 2.95, 22.32], [-1.5, 6.35, 22.22], [-3.41, 1.75, 23.37], [-3.78, 7.28, 22.97], [-3.66, 4.58, 23.8], [-5.22, 0.03, 23.58], [-2.42, 6.15, 23.94], [-2.05, 2.98, 24.25], [-1.12, 4.73, 24.34], [-1.81, 7.44, 25.09], [-0.6, 2.09, 24.98], [-9.11, 1.7, 7.17], [-9.11, 7.45, 7.17], [-9.54, 4.58, 7.75], [-10.58, 9.15, 8.18], [-8.39, 6.11, 8.23], [-8.39, 3.04, 8.23], [-7.12, 4.58, 8.5], [-7.0, 7.31, 9.16], [-7.0, 1.84, 9.16], [-9.24, 6.31, 9.99], [-9.23, 2.85, 9.99], [-9.12, 9.15, 10.2], [-0.13, 4.58, 10.76], [-8.01, 1.53, 10.86], [-8.02, 7.62, 10.86], [-6.88, 9.15, 11.46], [-6.91, 2.85, 11.86], [-6.91, 6.3, 11.86], [-9.13, 1.73, 12.51], [-9.13, 7.43, 12.51], [-9.13, 4.58, 12.86], [0.0, 9.16, 13.51], [-8.02, 6.1, 13.51], [-8.02, 3.05, 13.51], [-6.91, 4.58, 14.16], [-6.91, 7.43, 14.5], [-6.91, 1.73, 14.5], [-9.13, 6.3, 15.15], [-9.13, 2.85, 15.15], [-9.13, 9.16, 15.5], [0.0, 4.58, 16.15], [-8.02, 1.53, 16.15], [-8.02, 7.63, 16.15], [-6.91, 9.16, 16.8], [-6.91, 2.85, 17.15], [-6.91, 6.3, 17.15], [-9.13, 1.73, 17.8], [-9.13, 7.43, 17.8], [-9.13, 4.58, 18.14], [0.0, 9.16, 18.79], [-8.02, 6.1, 18.79], [-8.02, 3.05, 18.79], [-6.91, 4.58, 19.44], [-6.95, 7.42, 19.82], [-6.97, 1.66, 19.74], [-9.14, 6.26, 20.47], [-9.13, 2.85, 20.45], [-9.2, 9.08, 20.9], [-10.45, 4.59, 21.76], [-8.04, 1.48, 21.4], [-8.04, 7.54, 21.52], [-6.91, 9.11, 21.98], [-6.75, 2.78, 22.28], [-6.87, 6.22, 22.43], [-9.01, 1.79, 23.11], [-8.98, 7.35, 23.3], [-8.76, 4.53, 23.81], [-0.06, 9.12, 24.1], [-7.58, 6.24, 24.36], [-7.63, 2.96, 24.03], [-6.46, 4.51, 24.7], [-6.34, 7.56, 24.9], [-6.77, 1.58, 24.93], [-1.06, 1.92, 43.23], [-7.47, 0.56, 42.91], [-9.92, 1.43, 42.99], [-2.67, 7.58, 42.65], [-10.22, 4.77, 42.0], [-2.41, 1.11, 42.04], [-6.7, 8.82, 41.4], [-9.45, 6.53, 41.44], [-0.51, 7.3, 40.85], [-8.52, 8.2, 40.73], [-10.6, 0.74, 40.4], [-8.49, 2.47, 39.98], [-0.46, 3.35, 39.78], [-1.36, 6.45, 39.25], [-4.03, 8.71, 39.24], [-2.23, 0.31, 38.69], [-10.25, 5.82, 38.55], [-8.03, 7.53, 38.17], [-10.23, 0.11, 37.77], [-7.57, 1.04, 37.62], [-1.35, 8.67, 37.07], [-9.37, 1.81, 37.07], [-0.47, 2.57, 36.51], [-3.16, 8.08, 36.36], [-0.01, 5.24, 35.96], [-3.15, 2.41, 35.57], [-0.46, 7.9, 35.42], [-1.35, 1.81, 34.86], [-9.37, 8.67, 34.85], [-7.58, 0.29, 34.29], [-10.24, 1.21, 34.15], [-2.68, 7.53, 33.75], [-10.23, 4.69, 33.35], [-2.22, 1.04, 33.21], [-6.7, 8.67, 32.65], [-9.37, 6.38, 32.65], [-0.47, 7.15, 32.09], [-8.5, 8.08, 31.94], [-0.03, 0.69, 31.55], [-8.48, 2.37, 31.18], [-0.49, 3.33, 31.02], [-1.31, 6.35, 30.39], [-4.04, 8.62, 30.5], [-2.25, 0.23, 30.04], [-10.25, 5.69, 29.64], [-8.05, 7.36, 29.32], [-10.23, 0.05, 29.07], [-7.51, 0.85, 28.88], [-1.39, 8.84, 28.31], [-9.29, 1.69, 28.4], [-0.36, 2.5, 28.21], [-3.22, 8.25, 27.69], [-10.61, 4.48, 26.81], [-2.96, 3.21, 26.0], [-0.41, 8.84, 26.61], [-9.69, 7.53, 26.47], [-6.4, 6.49, 43.23], [-2.13, 5.13, 42.91], [-4.57, 6.0, 42.99], [-8.01, 3.0, 42.65], [-4.87, 0.2, 42.0], [-7.76, 5.68, 42.04], [-1.35, 4.24, 41.4], [-4.1, 1.95, 41.44], [-5.86, 2.73, 40.85], [-3.17, 3.62, 40.73], [-5.26, 5.32, 40.4], [-3.14, 7.05, 39.98], [-5.81, 7.92, 39.78], [-6.71, 1.87, 39.25], [-9.38, 4.13, 39.24], [-7.58, 4.88, 38.69], [-4.91, 1.25, 38.55], [-2.68, 2.95, 38.17], [-4.89, 4.69, 37.77], [-2.22, 5.62, 37.62], [-6.7, 4.1, 37.07], [-4.02, 6.38, 37.07], [-5.81, 7.15, 36.51], [-8.5, 3.5, 36.36], [-5.36, 0.66, 35.96], [-8.5, 6.98, 35.57], [-5.81, 3.33, 35.42], [-6.69, 6.39, 34.86], [-4.02, 4.1, 34.85], [-2.23, 4.86, 34.29], [-4.89, 5.79, 34.15], [-8.03, 2.95, 33.75], [-4.89, 0.11, 33.35], [-7.57, 5.62, 33.21], [-1.35, 4.1, 32.65], [-4.02, 1.81, 32.65], [-5.81, 2.57, 32.09], [-3.16, 3.5, 31.94], [-5.34, 5.23, 31.52], [-3.12, 6.93, 31.16], [-5.83, 7.86, 31.05], [-6.67, 1.74, 30.47], [-9.39, 4.05, 30.44], [-7.59, 4.81, 29.9], [-4.89, 1.13, 29.75], [-2.74, 2.92, 29.13], [-4.82, 4.74, 29.0], [-2.15, 5.62, 28.72], [-6.61, 4.02, 28.33], [-3.98, 6.46, 28.33], [-5.78, 7.17, 28.13], [-8.34, 3.29, 27.6], [-5.65, 0.3, 27.08], [-8.44, 6.04, 26.1], [-5.47, 3.05, 27.03], [-4.7, 3.97, 25.5]], "relaxed_positions_A": [[-3.76, 1.7, 7.17], [-3.76, 7.45, 7.17], [-4.2, 4.58, 7.75], [-5.23, 9.15, 8.18], [-3.04, 6.11, 8.23], [-3.04, 3.04, 8.23], [-1.77, 4.58, 8.5], [-1.65, 7.31, 9.16], [-1.65, 1.84, 9.16], [-3.89, 6.31, 9.99], [-3.89, 2.85, 9.99], [-3.78, 9.15, 10.2], [-5.48, 4.58, 10.76], [-2.67, 1.53, 10.86], [-2.67, 7.62, 10.86], [-1.53, 9.15, 11.46], [-1.56, 2.85, 11.86], [-1.56, 6.3, 11.86], [-3.78, 1.73, 12.51], [-3.78, 7.43, 12.51], [-3.78, 4.58, 12.86], [-5.35, 9.16, 13.51], [-2.67, 6.1, 13.51], [-2.67, 3.05, 13.51], [-1.57, 4.58, 14.16], [-1.57, 7.43, 14.5], [-1.57, 1.73, 14.5], [-3.78, 6.3, 15.15], [-3.78, 2.85, 15.15], [-3.78, 9.16, 15.5], [-5.35, 4.58, 16.15], [-2.67, 1.53, 16.15], [-2.67, 7.63, 16.15], [-1.57, 9.16, 16.8], [-1.57, 2.85, 17.15], [-1.57, 6.3, 17.15], [-3.78, 1.73, 17.8], [-3.78, 7.43, 17.8], [-3.78, 4.58, 18.14], [-5.35, 9.16, 18.79], [-2.67, 6.1, 18.79], [-2.67, 3.05, 18.79], [-1.57, 4.58, 19.44], [-1.63, 7.53, 19.7], [-1.62, 1.69, 19.77], [-3.8, 6.38, 20.39], [-3.77, 2.89, 20.49], [-3.86, 0.11, 20.97], [-5.29, 4.66, 21.41], [-2.62, 1.61, 21.49], [-2.67, 7.7, 21.36], [-1.54, 0.03, 22.04], [-1.47, 2.97, 22.31], [-1.49, 6.36, 22.22], [-3.42, 1.76, 23.35], [-3.77, 7.28, 22.96], [-3.66, 4.58, 23.79], [-5.23, 0.02, 23.59], [-2.42, 6.16, 23.94], [-2.06, 2.99, 24.24], [-1.12, 4.74, 24.36], [-1.84, 7.47, 25.07], [-0.63, 2.07, 24.96], [-9.11, 1.7, 7.17], [-9.11, 7.45, 7.17], [-9.54, 4.58, 7.75], [-10.58, 9.15, 8.18], [-8.39, 6.11, 8.23], [-8.39, 3.04, 8.23], [-7.12, 4.58, 8.5], [-7.0, 7.31, 9.16], [-7.0, 1.84, 9.16], [-9.24, 6.31, 9.99], [-9.23, 2.85, 9.99], [-9.12, 9.15, 10.2], [-0.13, 4.58, 10.76], [-8.01, 1.53, 10.86], [-8.02, 7.62, 10.86], [-6.88, 9.15, 11.46], [-6.91, 2.85, 11.86], [-6.91, 6.3, 11.86], [-9.13, 1.73, 12.51], [-9.13, 7.43, 12.51], [-9.13, 4.58, 12.86], [0.0, 9.16, 13.51], [-8.02, 6.1, 13.51], [-8.02, 3.05, 13.51], [-6.91, 4.58, 14.16], [-6.91, 7.43, 14.5], [-6.91, 1.73, 14.5], [-9.13, 6.3, 15.15], [-9.13, 2.85, 15.15], [-9.13, 9.16, 15.5], [0.0, 4.58, 16.15], [-8.02, 1.53, 16.15], [-8.02, 7.63, 16.15], [-6.91, 9.16, 16.8], [-6.91, 2.85, 17.15], [-6.91, 6.3, 17.15], [-9.13, 1.73, 17.8], [-9.13, 7.43, 17.8], [-9.13, 4.58, 18.14], [0.0, 9.16, 18.79], [-8.02, 6.1, 18.79], [-8.02, 3.05, 18.79], [-6.91, 4.58, 19.44], [-6.95, 7.41, 19.82], [-6.96, 1.66, 19.74], [-9.14, 6.27, 20.46], [-9.12, 2.84, 20.45], [-9.2, 9.09, 20.9], [-10.47, 4.59, 21.73], [-8.04, 1.48, 21.4], [-8.04, 7.54, 21.51], [-6.91, 9.11, 21.97], [-6.75, 2.78, 22.28], [-6.87, 6.22, 22.41], [-9.01, 1.79, 23.1], [-8.98, 7.34, 23.27], [-8.78, 4.52, 23.79], [-0.05, 9.12, 24.05], [-7.59, 6.23, 24.33], [-7.65, 2.96, 24.02], [-6.46, 4.5, 24.67], [-6.37, 7.55, 24.88], [-6.8, 1.58, 24.94], [-1.06, 1.91, 43.2], [-7.48, 0.55, 42.88], [-9.92, 1.42, 42.96], [-2.67, 7.58, 42.62], [-10.22, 4.77, 41.97], [-2.41, 1.1, 42.01], [-6.7, 8.82, 41.37], [-9.45, 6.52, 41.41], [-0.52, 7.3, 40.82], [-8.53, 8.19, 40.7], [-10.61, 0.73, 40.37], [-8.5, 2.47, 39.95], [-0.47, 3.34, 39.75], [-1.37, 6.44, 39.22], [-4.04, 8.7, 39.21], [-2.23, 0.3, 38.67], [-10.26, 5.82, 38.52], [-8.04, 7.52, 38.14], [-10.24, 0.11, 37.74], [-7.58, 1.04, 37.59], [-1.35, 8.67, 37.04], [-9.37, 1.8, 37.04], [-0.47, 2.57, 36.48], [-3.16, 8.08, 36.33], [-0.02, 5.23, 35.93], [-3.16, 2.4, 35.54], [-0.47, 7.9, 35.39], [-1.35, 1.81, 34.83], [-9.37, 8.67, 34.83], [-7.58, 0.28, 34.27], [-10.24, 1.2, 34.12], [-2.69, 7.52, 33.72], [-10.24, 4.69, 33.32], [-2.23, 1.04, 33.18], [-6.7, 8.67, 32.62], [-9.37, 6.38, 32.62], [-0.47, 7.15, 32.06], [-8.51, 8.08, 31.91], [-0.03, 0.68, 31.55], [-8.48, 2.38, 31.14], [-0.49, 3.33, 30.99], [-1.32, 6.35, 30.38], [-4.03, 8.62, 30.48], [-2.24, 0.22, 30.01], [-10.26, 5.69, 29.61], [-8.05, 7.38, 29.35], [-10.24, 0.05, 29.05], [-7.53, 0.86, 28.85], [-1.39, 8.83, 28.28], [-9.3, 1.68, 28.37], [-0.39, 2.43, 28.13], [-3.18, 8.2, 27.64], [-10.64, 4.47, 26.84], [-2.97, 3.19, 25.99], [-0.41, 8.82, 26.59], [-9.69, 7.53, 26.45], [-6.41, 6.49, 43.2], [-2.13, 5.13, 42.88], [-4.58, 6.0, 42.96], [-8.02, 3.0, 42.62], [-4.87, 0.19, 41.97], [-7.76, 5.68, 42.01], [-1.36, 4.24, 41.37], [-4.1, 1.95, 41.41], [-5.87, 2.72, 40.82], [-3.18, 3.61, 40.7], [-5.26, 5.31, 40.37], [-3.15, 7.05, 39.95], [-5.82, 7.92, 39.75], [-6.71, 1.87, 39.22], [-9.39, 4.13, 39.21], [-7.58, 4.88, 38.67], [-4.91, 1.24, 38.52], [-2.69, 2.95, 38.14], [-4.89, 4.69, 37.74], [-2.23, 5.62, 37.59], [-6.7, 4.09, 37.04], [-4.02, 6.38, 37.04], [-5.82, 7.15, 36.48], [-8.51, 3.5, 36.33], [-5.36, 0.66, 35.93], [-8.5, 6.98, 35.54], [-5.81, 3.32, 35.39], [-6.7, 6.38, 34.83], [-4.03, 4.09, 34.83], [-2.24, 4.86, 34.27], [-4.9, 5.78, 34.12], [-8.04, 2.95, 33.72], [-4.89, 0.11, 33.32], [-7.58, 5.62, 33.18], [-1.35, 4.09, 32.62], [-4.02, 1.8, 32.62], [-5.82, 2.57, 32.06], [-3.16, 3.5, 31.91], [-5.35, 5.22, 31.53], [-3.13, 6.93, 31.14], [-5.82, 7.86, 31.02], [-6.68, 1.74, 30.44], [-9.38, 4.06, 30.41], [-7.59, 4.82, 29.86], [-4.9, 1.12, 29.71], [-2.74, 2.92, 29.19], [-4.83, 4.74, 28.97], [-2.17, 5.61, 28.71], [-6.62, 4.02, 28.3], [-3.98, 6.44, 28.29], [-5.77, 7.14, 28.04], [-8.36, 3.27, 27.57], [-5.62, 0.35, 27.11], [-8.47, 6.04, 26.07], [-5.49, 3.05, 27.01], [-4.71, 3.96, 25.48]], "largest_force_eV_per_A": 0.029}, "notes_on_the_results": {"warnings": ["Alone, the slab of BaAu₂O₄ has states deep in its gap, as a face that isn't fully reconstructed does. Its bare levels, the dipole and the work may therefore be far from a real surface's, and so may the line-up where the crystals hardly bond.", "The joined cell has next to no gap in r²SCAN, so the offsets depend on how the states there are filled.", "The joined cell has rearranged, moving an atom of Au in BaAu₂O₄ by 1.3 Å, and another search could end elsewhere.", "Alone, the slab of BaAu₂O₄ has rearranged, moving an atom of O by 1.8 Å. Its bare levels are that slab's, and the work is measured against it."]}, "run_times": ["structure search with the learned potential PET-MAD and D3 (238 atoms): 861 s on 16 vCPUs (AMD EPYC).", "r²SCAN+rVV10 potentials and edges of a bulk crystal in our DFT code, 2 runs (9 to 14 atoms): 5 to 7 s each on 16 vCPUs (AMD EPYC).", "HSE06 band edges of a bulk crystal in our DFT code, 2 runs (9 to 14 atoms): 9 to 18 s each on 16 vCPUs (AMD EPYC, Intel Xeon).", "r²SCAN+rVV10 relaxation of a slab in our DFT code, 3 runs (112 to 238 atoms): 134 to 577 s each on 16 vCPUs (AMD EPYC).", "r²SCAN+rVV10 single point of a slab in our DFT code, 3 runs (112 to 238 atoms): 39 to 255 s each on 16 vCPUs (AMD EPYC, Intel Xeon)."]}